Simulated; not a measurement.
{"reaction": "Al(CH3)2Cl + Si2Cl6 → Al(SiCl3)(CH3)2 + SiCl4", "what": "Silylation in the gas: Cl on Al changes places with SiCl3 on the Si of Si2Cl6.", "about": "One reaction of two uncharged molecules in the gas. The first is a precursor for atomic layer or chemical vapour deposition, a fragment of one or the product of its earlier exchanges, and the other a co-reactant, etchant, by-product or radical that it may meet. Such reactions run where doses overlap, and are only analogues of those on a surface. The reaction was listed by rule, so the same pair may react faster in another way, and its molecules may never have been made. Each is taken as a monomer, though some, such as BH3 and many of Al's, dimerise. Formulas show which atoms are joined, and no multiple bonds.", "method": {"program": "PySCF 2.15.1, in Gaussian basis sets with density fitting. Elements beyond Kr have scalar-relativistic core potentials, and lighter ones no relativity.", "search": "The learned potential OrbMol-v2 searched each molecule's shapes, conformers and spins. It sought the path from random guesses with the bonds half made, and by drawing the free molecules together, and followed each saddle down on both sides. Isomers of one complex are taken to interconvert freely.", "structures": "The lowest few forms of each molecule and the lowest path's saddles were relaxed in ωB97X-D3(BJ), in def2-TZVP with def2-SVP on C and H. So were that path's intermediates, and the reactants' complex and the deepest one where the potential binds them by over 34 kJ/mol, in one whole spin. That functional also gave the harmonic vibrations (by finite differences), the dipoles, the Mayer bond orders and the Hirshfeld charges, whose free atoms are spherical, spin-restricted Hartree–Fock ones.", "energies": "Single points on those structures in def2-TZVPD, with no counterpoise correction. ωB97M-V is the main method, and each molecule has the spin that is lowest in it. Open shells are unrestricted, and so is a singlet saddle, pair's complex or molecule with a partly filled d shell, where ωB97X-D3(BJ) finds that lower. Those states were tested for stability only in that functional, from which the others start. The d⁰ molecules of Cr, Ru and Os were tested too, unless a doubt says otherwise, but are taken as open shells only where all four functionals prefer that by 8 kJ/mol or more, since exact exchange favours it. Other singlet molecules are restricted and untested. r²SCAN has no exact exchange, and usually puts barriers too low. Spin–orbit coupling is left out, but for the levels of free O, OH and halogen atoms, which are from separate first-order PBE0 runs in our DFT code.", "CCSD(T)": "On restricted Hartree–Fock orbitals with a frozen core, in def2-TZVPP, plus MP2's change on going to def2-QZVPP. It isn't extrapolated to a complete basis. Transition metals' outer s and p shells, and the d shells of Ga to Br and In to I, are correlated in these valence bases with no counterpoise correction, which overbinds their saddles and complexes (by up to 26 kJ/mol, or 39%, in a few tests in MP2).", "thermal_terms": "Ideal gases at 1 bar, of rigid rotors with unscaled harmonic vibrations, each in one conformer. The entropy of modes under about 100 cm⁻¹ is damped by Grimme's formula. All the methods share these terms.", "rates": "Transition-state theory from the free reactants over each saddle, with Eckart's tunnelling. That is in series with their meeting, as hard spheres 5 Å across, and with the products' parting, by detailed balance with such a meeting (or for a single product, with its falling apart at kT/h). They're forward rates, in the limit of high pressure, with any complex in a steady state. An error of 10 kJ/mol changes one eightfold at 300 °C. The shared entropies' error can be tenfold too, and isn't in the spread."}, "known_errors": ["Against measurements on small molecules, ωB97M-V missed three of our five marks. Its reaction enthalpies are off by 7 kJ/mol on average (8%) in 27 cases with no transition metal, which passed, and by 20 (24%) in 14 with one, which missed. Its 16 rates of abstraction are off threefold on average, which passed. Its 12 other rates are off twentyfold, and their changes between like cases by 106%, which missed. The worst are its only two of transition metals: Ti(NMe2)4 with NH3 is ten million times too slow, for no known reason, and Fe(CO)4 with H2, which changes spin, 20,000 times too fast. Its 20 activation energies are off by 7 kJ/mol (42%), which missed. In that order CCSD(T), which lacks that Ti case, is off by 6%, 16%, elevenfold, eightfold and 21%. Four more cases have no calculated rate. Nearly all the rates are of silanes and germanes, and none is of Mo, W, Ru, Rh or Ir, nor of an exchange between centres, a silylation, an addition to an oxo or a transfer of O.", "In 47 random cases with a rate, most of them small, a separate search from other random starts gave one over ten times higher in 1 (2%), by 300,000 times, and over ten times lower in 2.", "DFT refines only the potential's lowest saddle for a stage, unless that fails. "], "molecules": {"Al(CH3)2Cl": {"spin": "singlet", "reacting_bonds": ["Al–Cl 2.11 Å, order 1.14"], "charges_e": ["Al +0.58"], "dipole_D": 2.18, "symmetry_number": 2}, "Si2Cl6": {"spin": "singlet", "reacting_bonds": ["Si–Si 2.31 Å, order 0.90"], "charges_e": ["Si +0.24"], "dipole_D": 0.0, "symmetry_number": 6}, "Al(SiCl3)(CH3)2": {"spin": "singlet", "reacting_bonds": ["Al–Si 2.44 Å, order 0.79"], "charges_e": ["Al +0.52"], "dipole_D": 3.38, "symmetry_number": 2}, "SiCl4": {"spin": "singlet", "reacting_bonds": ["Si–Cl 2.02 Å, order 1.25"], "charges_e": ["Si +0.34"], "dipole_D": 0.01, "symmetry_number": 12}}, "reaction_enthalpy_at_298_K_kJ_mol": {"ωB97M-V": 67.6, "PW6B95-D3(BJ)": 67.5, "PBE0-D3(BJ)": 67.6, "r²SCAN-D4": 70.8, "CCSD(T)": 69.0, "range": "3.3 kJ/mol, 5% of their mean size", "signs": "agree"}, "of_which_zero_point_kJ_mol": -0.7, "reaction_entropy_at_298_K_J_mol_K": 2.1, "ωB97M-V_reaction_free_energy_at_1_bar_kJ_mol": {"100 °C": 66.7, "200 °C": 66.3, "300 °C": 65.9, "400 °C": 65.5}, "paths": [{"whole_spin": "singlet", "tries": 152, "path": "The lowest found. A lower one may exist.", "stages": [{"saddle_between": "the reactants' complex and the products' complex, by descents in DFT", "imaginary_mode_cm-1": "135i", "enthalpy_over_the_free_reactants_at_298_K_kJ_mol": {"ωB97M-V": 134.6, "PW6B95-D3(BJ)": 122.0, "PBE0-D3(BJ)": 127.4, "r²SCAN-D4": 139.3, "range": "17.3 kJ/mol, 13% of their mean size", "signs": "agree"}, "of_which_zero_point_kJ_mol": 3.6, "entropy_at_298_K_J_mol_K": -193.3, "parting": ["Al–Cl 2.47 Å, order 0.39", "Si–Si 2.69 Å, order 0.56"], "forming": ["Al–Si 2.72 Å, order 0.24", "Si–Cl 2.11 Å, order 0.96"], "other_bonds_between_the_two": ["Al–Cl 2.42 Å, order 0.47"], "charge_on_the_first_reactants_atoms_e": 0.07, "structure_Å": "Al 0.00 0.00 0.00; C 1.21 -0.39 1.46; H 1.34 0.46 2.14; H 2.21 -0.67 1.08; H 0.82 -1.24 2.05; C -0.80 -1.12 -1.36; H -1.47 -1.88 -0.91; H 0.00 -1.65 -1.90; H -1.39 -0.55 -2.10; Cl -1.98 0.36 1.44; Cl -2.10 3.87 1.37; Si -2.48 2.12 0.39; Cl -2.64 2.00 -1.65; Cl -4.51 2.00 0.84; Si 0.08 2.72 -0.17; Cl 1.39 1.44 -1.37; Cl -0.10 4.32 -1.42; Cl 1.34 3.31 1.34"}], "lowest_complexes_found": [{"what": "the products' complex", "enthalpy_over_the_free_reactants_at_298_K_kJ_mol": {"ωB97M-V": 34.5, "PW6B95-D3(BJ)": 31.1, "PBE0-D3(BJ)": 34.4, "r²SCAN-D4": 41.5, "range": "10.4 kJ/mol, 29% of their mean size", "signs": "agree"}, "entropy_at_298_K_J_mol_K": -166.6, "parting": ["Al–Cl 2.61 Å, order 0.27", "Si–Si 4.54 Å, order 0.00"], "forming": ["Al–Si 2.45 Å, order 0.79", "Si–Cl 2.06 Å, order 1.07"], "charge_on_the_first_reactants_atoms_e": 0.03}]}], "rates": {"°C": [100, 200, 300, 400], "log10_rate_constant_cm3_per_molecule_and_s": {"ωB97M-V": [-35.3, -31.1, -28.3, -26.3], "PW6B95-D3(BJ)": [-33.6, -29.7, -27.2, -25.4], "PBE0-D3(BJ)": [-34.3, -30.3, -27.7, -25.8], "r²SCAN-D4": [-36.0, -31.6, -28.8, -26.7], "range": [2.4, 1.9, 1.6, 1.3]}, "ωB97M-V_log10_chance_per_collision": [-25.8, -21.6, -18.9, -16.9], "ωB97M-V_limited_at_300_°C_by": "a saddle", "ωB97M-V_tunnelling_factor_at_the_highest_saddle": [1.0, 1.0, 1.0, 1.0]}, "run_times": ["search over shapes, conformers and spins, with the learned potential OrbMol-v2, 4 runs (5 to 13 atoms): 10 to 28 s each on 4 vCPUs (AMD EPYC, Intel Xeon).", "ωB97X-D3(BJ) relaxations and vibrations, and single points in four functionals, in PySCF (10 atoms): 141 s on 4 vCPUs (AMD EPYC).", "ωB97X-D3(BJ) relaxations and vibrations, and single points in four functionals, in PySCF, 3 runs (5 to 13 atoms): 105 to 745 s each on 8 vCPUs (AMD EPYC).", "search for a reaction's path, with the learned potential OrbMol-v2, 2 runs (18 atoms): 447 to 583 s each on 16 vCPUs (AMD EPYC).", "ωB97X-D3(BJ) saddle search and vibrations, and single points in four functionals, in PySCF (18 atoms): 6,717 s on 16 vCPUs (AMD EPYC).", "ωB97X-D3(BJ) relaxation of a complex, its vibrations, and single points in four functionals, in PySCF (18 atoms): 2,945 s on 16 vCPUs (AMD EPYC).", "CCSD(T) in a triple-zeta basis, and MP2 in that and a quadruple-zeta one, in PySCF, 2 runs (5 to 10 atoms): 164 to 167 s each on 8 vCPUs (AMD EPYC).", "CCSD(T) in a triple-zeta basis, and MP2 in that and a quadruple-zeta one, in PySCF, 2 runs (8 to 13 atoms): 1,254 to 1,452 s each on 16 vCPUs (AMD EPYC, Intel Xeon)."]}